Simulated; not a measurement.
{"reaction": "RuH(O)F3 + AlH3 → RuH2(O)F2 + AlH2F", "what": "Exchange of ligands in the gas: F on Ru changes places with H on the Al of AlH3.", "about": "One reaction of two uncharged molecules in the gas. The first is a precursor for atomic layer or chemical vapour deposition, a fragment of one or the product of its earlier exchanges, and the other a co-reactant, etchant, by-product or radical that it may meet. Such reactions run where doses overlap, and are only analogues of those on a surface. The reaction was listed by rule, so the same pair may react faster in another way, and its molecules may never have been made. Each is taken as a monomer, though some, such as BH3 and many of Al's, dimerise. Formulas show which atoms are joined, and no multiple bonds.", "method": {"program": "PySCF 2.15.1, in Gaussian basis sets with density fitting. Elements beyond Kr have scalar-relativistic core potentials, and lighter ones no relativity.", "search": "The learned potential OrbMol-v2 searched each molecule's shapes, conformers and spins. It sought the path from random guesses with the bonds half made, and by drawing the free molecules together, and followed each saddle down on both sides. Isomers of one complex are taken to interconvert freely.", "structures": "The lowest few forms of each molecule and the lowest path's saddles were relaxed in ωB97X-D3(BJ), in def2-TZVP with def2-SVP on C and H. So were that path's intermediates, and the reactants' complex and the deepest one where the potential binds them by over 34 kJ/mol, in one whole spin. That functional also gave the harmonic vibrations (by finite differences), the dipoles, the Mayer bond orders and the Hirshfeld charges, whose free atoms are spherical, spin-restricted Hartree–Fock ones. A structure that is marked as repeated is ωB97X-V's instead, as are its vibrations.", "energies": "Single points on those structures in def2-TZVPD, with no counterpoise correction. ωB97M-V is the main method, and each molecule has the spin that is lowest in it. Open shells are unrestricted, and so is a singlet saddle, pair's complex or molecule with a partly filled d shell, where ωB97X-D3(BJ) finds that lower. Those states were tested for stability only in that functional, from which the others start. The d⁰ molecules of Cr, Ru and Os were tested too, unless a doubt says otherwise, but are taken as open shells only where all four functionals prefer that by 8 kJ/mol or more, since exact exchange favours it. Other singlet molecules are restricted and untested. r²SCAN has no exact exchange, and usually puts barriers too low. Spin–orbit coupling is left out, but for the levels of free O, OH and halogen atoms, which are from separate first-order PBE0 runs in our DFT code.", "CCSD(T)": "On restricted Hartree–Fock orbitals with a frozen core, in def2-TZVPP, plus MP2's change on going to def2-QZVPP. It isn't extrapolated to a complete basis. Transition metals' outer s and p shells, and the d shells of Ga to Br and In to I, are correlated in these valence bases with no counterpoise correction, which overbinds their saddles and complexes (by up to 26 kJ/mol, or 39%, in a few tests in MP2).", "thermal_terms": "Ideal gases at 1 bar, of rigid rotors with unscaled harmonic vibrations, each in one conformer. The entropy of modes under about 100 cm⁻¹ is damped by Grimme's formula. All the methods share these terms."}, "known_errors": ["Against measurements on small molecules, ωB97M-V missed three of our five marks. Its reaction enthalpies are off by 7 kJ/mol on average (8%) in 27 cases with no transition metal, which passed, and by 20 (24%) in 14 with one, which missed. Its 16 rates of abstraction are off threefold on average, which passed. Its 12 other rates are off twentyfold, and their changes between like cases by 106%, which missed. The worst are its only two of transition metals: Ti(NMe2)4 with NH3 is ten million times too slow, for no known reason, and Fe(CO)4 with H2, which changes spin, 20,000 times too fast. Its 20 activation energies are off by 7 kJ/mol (42%), which missed. In that order CCSD(T), which lacks that Ti case, is off by 6%, 16%, elevenfold, eightfold and 21%. Four more cases have no calculated rate. Nearly all the rates are of silanes and germanes, and none is of Mo, W, Ru, Rh or Ir, nor of an exchange between centres, a silylation, an addition to an oxo or a transfer of O.", "In 47 random cases with a rate, most of them small, a separate search from other random starts gave one over ten times higher in 1 (2%), by 300,000 times, and over ten times lower in 2.", "DFT refines only the potential's lowest saddle for a stage, unless that fails. "], "molecules": {"RuH(O)F3": {"spin": "singlet", "reacting_bonds": ["Ru–F 1.85 Å, order 0.79"], "charges_e": ["Ru +0.88"], "dipole_D": 2.66, "symmetry_number": 1}, "AlH3": {"spin": "singlet", "reacting_bonds": ["Al–H 1.59 Å, order 0.95"], "charges_e": ["Al +0.49"], "dipole_D": 0.0, "symmetry_number": 6}, "RuH2(O)F2": {"search": "This form is from a further search, which made its ligands change places. It's 14 kJ/mol under the first search's in ωB97M-V, from which the path was sought.", "spin": "singlet", "reacting_bonds": ["Ru–H 1.57 Å, order 0.88"], "charges_e": ["Ru +0.75"], "dipole_D": 3.32, "symmetry_number": 1}, "AlH2F": {"spin": "singlet", "reacting_bonds": ["Al–F 1.66 Å, order 1.08"], "charges_e": ["Al +0.61"], "dipole_D": 1.37, "symmetry_number": 2}}, "reaction_enthalpy_at_298_K_kJ_mol": {"ωB97M-V": -231.9, "PW6B95-D3(BJ)": -223.7, "PBE0-D3(BJ)": -220.9, "r²SCAN-D4": -204.4, "CCSD(T)": -233.5, "range": "29.1 kJ/mol, 13% of their mean size", "signs": "agree"}, "of_which_zero_point_kJ_mol": 4.5, "reaction_entropy_at_298_K_J_mol_K": 16.8, "ωB97M-V_reaction_free_energy_at_1_bar_kJ_mol": {"100 °C": -238.3, "200 °C": -240.0, "300 °C": -241.7, "400 °C": -243.4}, "paths": [{"whole_spin": "singlet", "tries": 64, "path": "The lowest found, which DFT didn't confirm whole, so it has no rate. A lower one may exist.", "stages": [{"repeated": "So it was repeated in ωB97X-V, which gave any structure and vibrations here.", "no_saddle_in_DFT": "On the potential the free reactants can fall together into the products' complex with no barrier. ωB97X-V single points at 22 places on that approach, from -2 to -325 kJ/mol over those molecules in their lowest spins (with the zero of the first run), rise by 13 kJ/mol, so there may be a barrier of up to about that, but a search from their top found no saddle of this reaction."}]}], "doubts": ["Some of these results are doubtful; see the notes after them."], "notes_on_the_results": {"doubts": ["In ωB97X-D3(BJ) RuH(O)F3 has a triplet form at least 104 kJ/mol lower, in which a new H–O bond has formed, so it may not last.", "In ωB97X-D3(BJ) RuH2(O)F2 has a singlet form at least 126 kJ/mol lower, in which a new H–O bond has formed, so it may not last.", "In DFT a singlet complex of the two, or a descent from their saddle, relaxed to a form with a new H–H bond, which isn't listed. So the pair may lose H2 instead of giving these products."]}, "run_times": ["search over shapes, conformers and spins, with the learned potential OrbMol-v2, 4 runs (4 to 6 atoms): 10 to 29 s each on 4 vCPUs (AMD EPYC, Intel Xeon).", "ωB97X-D3(BJ) relaxations and vibrations, and single points in four functionals, in PySCF, 4 runs (6 atoms): 789 to 2,279 s each on 16 vCPUs (AMD EPYC).", "ωB97X-D3(BJ) relaxations and vibrations, and single points in four functionals, in PySCF, 2 runs (4 atoms): 15 to 22 s each on 4 vCPUs (AMD EPYC).", "search for a reaction's path, with the learned potential OrbMol-v2 (10 atoms): 191 s on 16 vCPUs (AMD EPYC).", "ωB97X-D3(BJ) single points along a path, and a saddle search from its top, in PySCF (10 atoms): 6,021 s on 8 vCPUs (AMD EPYC).", "ωB97X-V single points along a path, and a saddle search from its top, in PySCF (10 atoms): 6,020 s on 32 vCPUs (AMD EPYC).", "ωB97X-D3(BJ) relaxation of a complex, in PySCF (10 atoms): 1,085 s on 8 vCPUs (AMD EPYC).", "CCSD(T) in a triple-zeta basis, and MP2 in that and a quadruple-zeta one, in PySCF, 2 runs (6 atoms): 260 to 306 s each on 8 vCPUs (AMD EPYC).", "CCSD(T) in a triple-zeta basis, and MP2 in that and a quadruple-zeta one, in PySCF, 2 runs (4 atoms): 7 to 49 s each on 4 vCPUs (AMD EPYC).", "search for forms with the ligands in other places, with the learned potential OrbMol-v2, 2 runs (6 atoms): 17 to 40 s each on 4 vCPUs (AMD EPYC, Intel Xeon)."]}